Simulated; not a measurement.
{"property": "local vibrational modes of a defect", "host": "monoclinic HfO₂", "formula": "HfO2", "defect": "Ba on a site of Hf paired with N on a site of O", "symbol": "Ba_Hf–N_O", "charge": "+3", "space_group_of_the_host": "P2_1/c", "series": ["Local modes of N on a site of O paired with another defect, in monoclinic HfO₂", "Local modes of Ba_Hf–N_O in monoclinic HfO₂, by charge", "Local modes of Ba_Hf–N_O(+3) across hosts"], "method": "Every value is calculated by DFT, and not measured, in the plane-wave PAW program VASP 6.6.1, and is in the meta-GGA r²SCAN unless it's under another method's name. The cell has 96 sites, on the lattice of r²SCAN in our DFT code, with one mean-value k-point, a cutoff of 500 eV and the PAW files Ba_sv_GW, Hf_sv_GW, N_GW_new and O_GW_new. Its charge has a uniform background, and its forces no correction for that. Each run began with a rough one in PBEsol, from neutral atoms, whose mismatch in charge can set off a BRMIX warning there. The form and spin that it starts from were the lowest at this charge in HSE06, in a search of many sites, shapes and spins in our DFT code, on an earlier build, in which this charge is stable for some Fermi levels. That leaves out states whose carrier spreads into the host's bands. Such a search misses a lower form in about 4% of cases. r²SCAN relaxed that start, and moved the light atom (N#1) by ±0.02 Å along three axes. The other force constants began as the perfect supercell's in r²SCAN, with guessed springs for new bonds. Those that a local mode needs were then calculated, by further moves along it, until at least 95% of it lay along calculated moves. That analysis is by our own code. To compare methods, the screened hybrid HSE06 and the GGAs PBEsol and RPBE were each set to relax the defect in that cell, and to move it there along the highest of those modes, up to three (only the highest of a degenerate set), allowing for a small change in their shape. All keep that one lattice. Each method's own would change its values. There is no dispersion term, spin–orbit coupling, temperature or zero-point expansion of the lattice.", "lab_check": "For modes of heavier atoms, r²SCAN passed a check against 45 measured lines in semiconductors, with none in an oxide. It found no mode for one. Its harmonic values of the rest were 2.0% off on average and 9% at worst, and its changes between defects in one host were 8% off, with the right sign in 269 of the 270 that were over 3%. HSE06 was about 2% off, and PBEsol and RPBE 3 to 4% too low. Over both H and heavier atoms, 45 isotope shifts were 4.6% off. Most of the measured lines were read in abstracts, reviews and tables, and no mode in a gap of the host's bands was among them.", "known_error": "In 95 defects in oxides, nitrides and other crystals with wide gaps, a cell of about twice this size changed local modes by 0.5% on average and 2.6% at most, but for one that relaxed otherwise. A 2×2×2 k-mesh changed those of about 120 defects by 0.2% on average and 3% at most. Harder PAW files at 950 eV changed 115 defects' modes by 0.5% on average and 7% at most. Moving every atom changed three defects' by at most 0.2%. A mode near a band's edge can count as local in one cell and not in another, and one can be missed if it's weakly localised, above all in a gap, or if it lies mostly on a displaced neighbour. Under 1,000 cm⁻¹ HSE06's values, which come from its forces, are now and then rough. ", "definitions": "A local mode here lies outside the perfect crystal's phonon bands (over 1% above their top, or in a gap and 2.5% clear of them), and has at least 30% of its kinetic energy on the light atoms and their neighbours. The defect's other atoms may have modes of their own, which are given apart, and only where they were calculated and lie over 2% above the bands. The point group is that of the atoms within about 3 Å of the defect, to 0.05 Å. Modes that it makes degenerate are given as one, at their mean, since the cell's shape and its k-points can split them, and can lower the point group too. Wavenumbers are harmonic unless they're called anharmonic, and are for each element's commonest isotope. Whether a mode shows in infrared absorption or Raman scattering isn't calculated. A light atom's force constants and own wavenumbers are with every other atom held, along its three principal axes, and aren't lines of a spectrum. Its quartiles are those of the wavenumbers among which its kinetic energy along that axis is shared once all atoms move. Inside the host's bands these are rough, since they rest mostly on the perfect crystal's force constants, and are no sharp lines. A small v is a vacancy.", "structure_in_r²SCAN": {"shape": "One Ba lies 0.97 Å from a 7-fold site of Hf, with 9 O at 2.29 to 3.18 Å and 1 N at 2.81 Å. One N lies between the sites, with 2 O at 1.25 to 1.28 Å, 2 Hf at 2.23 to 2.91 Å and 1 Ba at 2.81 Å. A 3-fold site of O is empty, 1.26 Å from the Ba and 3.15 Å from the N. Those two atoms are 2.81 Å apart.", "point_group": "C1", "atoms_Å": {"N#1": "0.000 0.000 0.000", "O#2": "0.413 -0.117 -1.172", "O#3": "0.326 -0.927 0.819", "Hf#4": "-1.311 0.480 1.739", "Ba#5": "-0.120 -2.548 -1.187", "Hf#6": "2.392 0.879 -1.407"}, "largest_force_left_eV/Å": 0.009}, "electrons_in_r²SCAN": {"net_spin_μB": 0, "least_gap_within_one_spin_at_the_k_point_eV": 1.49, "energies_of_other_net_spins_above_it_unrelaxed_eV": {"2 μB": 1.71}}, "top_of_the_host's_phonon_bands_in_r²SCAN": "820 cm⁻¹, from the force constants of a perfect cell of 144 sites. Those lack the long-range field of the longest longitudinal optical waves, which may lie higher, or in a gap. Without that field a gap among the optical bands can also close, and a mode in it then isn't listed.", "local_modes": [{"r²SCAN_wavenumber_cm⁻¹": 1350, "degeneracy": 1, "lies": "65% above the host's phonon bands", "motion": "It mainly stretches O#2–N#1.", "shares_of_its_kinetic_energy": {"N#1": 0.61, "O#2": 0.36, "O#3": 0.03}, "moves_for_a_longest_of_1": {"N#1": "-0.48 0.37 0.79", "O#2": "0.28 -0.11 -0.65", "O#3": "0.09 -0.16 0.06"}, "changes_of_bonds_with_those_moves": {"N#1–O#2": 1.66, "N#1–Hf#4": -0.99, "N#1–Ba#5": 0.65, "N#1–Hf#6": 0.68}, "isotopes_in_r²SCAN": [{"change": "¹⁵N in place of ¹⁴N at N#1", "wavenumber_cm⁻¹": 1322, "shift_cm⁻¹": -27.4}, {"change": "¹⁸O in place of ¹⁶O at O#2", "wavenumber_cm⁻¹": 1323, "shift_cm⁻¹": -26.9}], "by_method_cm⁻¹": {"r²SCAN": 1350, "HSE06": 1457, "PBEsol": 1365, "RPBE": 1355}, "methods'_range_as_%_of_their_mean": 7.7}, {"r²SCAN_wavenumber_cm⁻¹": 1181, "degeneracy": 1, "lies": "44% above the host's phonon bands", "motion": "It mainly stretches O#3–N#1.", "shares_of_its_kinetic_energy": {"N#1": 0.58, "O#3": 0.39}, "moves_for_a_longest_of_1": {"N#1": "-0.29 0.74 -0.60", "O#2": "0.02 -0.07 0.15", "O#3": "0.32 -0.58 0.38"}, "changes_of_bonds_with_those_moves": {"N#1–O#2": -0.53, "N#1–O#3": 1.74, "N#1–Hf#4": 0.14, "N#1–Ba#5": 0.41, "N#1–Hf#6": -0.28}, "isotopes_in_r²SCAN": [{"change": "¹⁵N in place of ¹⁴N at N#1", "wavenumber_cm⁻¹": 1158, "shift_cm⁻¹": -23.0}, {"change": "¹⁸O in place of ¹⁶O at O#3", "wavenumber_cm⁻¹": 1155, "shift_cm⁻¹": -25.6}], "by_method_cm⁻¹": {"r²SCAN": 1181, "HSE06": 1336, "PBEsol": 1160, "RPBE": 1113}, "methods'_range_as_%_of_their_mean": 18.6}], "light_atoms_in_r²SCAN": [{"atom": "N#1", "neighbours_Å": {"O#2": 1.248, "O#3": 1.28, "Hf#4": 2.23, "Ba#5": 2.814, "Hf#6": 2.91}, "principal_axes": [{"axis": "-0.49 0.37 0.79", "force_constant_eV/Å²": 62.6, "own_wavenumber_cm⁻¹": 1102, "quartiles_cm⁻¹": [580, 1350, 1350]}, {"axis": "-0.32 0.77 -0.56", "force_constant_eV/Å²": 45.0, "own_wavenumber_cm⁻¹": 935, "quartiles_cm⁻¹": [370, 1180, 1180]}, {"axis": "0.81 0.52 0.25", "force_constant_eV/Å²": 9.84, "own_wavenumber_cm⁻¹": 437, "quartiles_cm⁻¹": [350, 440, 500]}]}], "bonds_by_method_Å": {"mean from N#1 to O#2 and O#3": {"r²SCAN": 1.264, "HSE06": 1.243, "PBEsol": 1.268, "RPBE": 1.276}}, "host_crystal": {"primitive_cell_Å": ["5.1136 0.0000 -0.0068", "0.0000 5.1816 0.0000", "-0.8647 0.0000 5.2237"], "supercell_matrices": {"96 sites": [[0, 0, -2], [2, 0, 1], [-1, -2, 0]]}}, "run_times": ["r²SCAN relaxation, force constants and local modes, in VASP, in the small cell (96 atoms): 11,530 s on 16 vCPUs (AMD EPYC).", "HSE06 relaxation and displacements, in VASP, in the small cell (96 atoms): 9,496 s on 32 vCPUs (AMD EPYC).", "PBEsol relaxation and displacements, in VASP, in the small cell (96 atoms): 1,365 s on 16 vCPUs (AMD EPYC).", "RPBE relaxation and displacements, in VASP, in the small cell (96 atoms): 2,442 s on 16 vCPUs (Intel Xeon).", "r²SCAN single point at another spin, in VASP, in the small cell (96 atoms): 317 s on 32 vCPUs (AMD EPYC)."]}